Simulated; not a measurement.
{"series": "Single impacts of Ar at 50 eV on bare Si(100), with buckled dimers (p(2×2)), after adding 10.2 Cl per nm², along the normal", "what_changes": "the aim", "about": "These values are gathered from the members' own records, and the series may have further members that aren't given here. A pair of members is compared in the methods that have both. The methods disagree on it if two put it in opposite orders, each by more than any stated margin, and it's otherwise too close to tell if one is within that margin. Signs are counted likewise. A percentage is null where the mean size is within the margin. Agreement between methods doesn't show that they're right.", "quantities": [{"quantity": "the share of its energy that the projectile takes away, in %", "methods_and_checks": ["Each value is from one trajectory of a neutral atom into a slab at rest, by Born–Oppenheimer dynamics in VASP in the functional that is named. It hasn't been checked against measurements. The periodic cells are small, which can change what leaves and the damage. Such cells were tested against much larger ones with Ar, on a learned potential. Where either cell lost an atom off its top, both lost as many in about 70%. The counts of broken bonds differed by 28% of their mean. Bonds are judged by distance."], "members": [{"member": "a point 0.1 Å from the highest Si atom", "note": "In r²SCAN: The Ar is reflected, and keeps 0.74 eV (1.5% of its energy). Knocked off the top: Cl and SiCl₂. Once relaxed, atoms of the slab that have moved by over 1 Å: 3 Si and 3 Cl (the deepest began 2.5 Å beneath the host's top), of which 2 took a like atom's place. The furthest move is 3.25 Å. Bonds between its remaining atoms that are broken: 3 Si–Cl and 2 Si–Si. New ones: 5 Si–Si and 4 Si–Cl (2.06 to 2.55 Å). Its own record lists a doubt.", "r²SCAN": 1.5}, {"member": "a point 0.1 Å from the highest atom, which is Cl", "note": "It's left out, since the projectile would probably have been hit again, had it not been taken out of the cell. In r²SCAN: Knocked off the top: SiCl₂. Its own record lists a doubt."}, {"member": "a point 0.1 Å from the middle of the widest gap between the top atoms", "note": "In r²SCAN: The Ar is reflected, and keeps 0.27 eV (0.5% of its energy). Nothing else leaves within 530 fs. Once relaxed, atoms of the slab that have moved by over 1 Å: 3 Si and 1 Cl (the deepest began 8.3 Å beneath the host's top). The furthest move is 8.22 Å. Bonds between its remaining atoms that are broken: 7 Si–Si and 1 Si–Cl. New ones: 10 Si–Si and 1 Si–Cl (2.12 to 2.57 Å). Its own record lists a doubt.", "r²SCAN": 0.5}, {"member": "point 1 of an evenly scattered sequence", "note": "In r²SCAN: The Ar is reflected, and keeps 1.41 eV (2.8% of its energy). Nothing else leaves within 704 fs. Once relaxed, atoms of the slab that have moved by over 1 Å: 4 Si and 3 Cl (the deepest began 5.3 Å beneath the host's top), of which 1 took a like atom's place (1 with no change of bonds, as when a group turns). The furthest move is 3.97 Å. Bonds between its remaining atoms that are broken: 7 Si–Si and 1 Si–Cl. New ones: 6 Si–Si and 1 Si–Cl (2.05 to 2.56 Å). Its own record lists a doubt.", "r²SCAN": 2.8}, {"member": "point 2 of an evenly scattered sequence", "note": "In r²SCAN: The Ar hasn't left by the end, when it's 5.5 Å beneath the host's top, with 0.3 eV of kinetic energy. Knocked out through the back: Si. The impact reaches the slab's back, so the slab wasn't relaxed. Its own record lists a doubt.", "r²SCAN": 0.0}]}, {"quantity": "the projectile's greatest depth beneath the host's highest atom, in Å", "methods_and_checks": ["Each value is from one trajectory of a neutral atom into a slab at rest, by Born–Oppenheimer dynamics in VASP in the functional that is named. It hasn't been checked against measurements."], "members": [{"member": "a point 0.1 Å from the highest Si atom", "note": "Its own record lists a doubt.", "r²SCAN": -0.95}, {"member": "a point 0.1 Å from the highest atom, which is Cl", "note": "Its own record lists a doubt.", "r²SCAN": -1.7}, {"member": "a point 0.1 Å from the middle of the widest gap between the top atoms", "note": "Its own record lists a doubt.", "r²SCAN": 0.48}, {"member": "point 1 of an evenly scattered sequence", "note": "Its own record lists a doubt.", "r²SCAN": 6.0}, {"member": "point 2 of an evenly scattered sequence", "note": "Its own record lists a doubt.", "r²SCAN": 6.36}]}, {"quantity": "the greatest kinetic energy of any of the slab's atoms, in eV", "methods_and_checks": ["Each value is from one trajectory of a neutral atom into a slab at rest, by Born–Oppenheimer dynamics in VASP in the functional that is named. It hasn't been checked against measurements."], "members": [{"member": "a point 0.1 Å from the highest Si atom", "note": "Its own record lists a doubt.", "r²SCAN": 20.48}, {"member": "a point 0.1 Å from the highest atom, which is Cl", "note": "Its own record lists a doubt.", "r²SCAN": 44.42}, {"member": "a point 0.1 Å from the middle of the widest gap between the top atoms", "note": "Its own record lists a doubt.", "r²SCAN": 33.74}, {"member": "point 1 of an evenly scattered sequence", "note": "Its own record lists a doubt.", "r²SCAN": 6.78}, {"member": "point 2 of an evenly scattered sequence", "note": "Its own record lists a doubt.", "r²SCAN": 30.95}]}, {"quantity": "the potential energy at the step with the greatest force on the projectile, in eV", "methods_and_checks": ["Single points in VASP on structures from one r²SCAN trajectory for each member, counted from the slab at rest and the projectile far away. All the methods share those structures, and what an impact leaves is partly chance, so their agreement doesn't make a jump between members a trend. No such energy has been checked against a measurement."], "members": [{"member": "a point 0.1 Å from the highest Si atom", "note": "Its own record lists a doubt.", "r²SCAN": 27.62, "r²SCAN+rVV10": 27.49, "PBEsol": 26.42, "RPBE": 28.03}, {"member": "a point 0.1 Å from the highest atom, which is Cl", "note": "Its own record lists a doubt.", "r²SCAN": 24.75, "r²SCAN+rVV10": 24.62, "PBEsol": 23.57, "RPBE": 24.71}, {"member": "a point 0.1 Å from the middle of the widest gap between the top atoms", "note": "Its own record lists a doubt.", "r²SCAN": 25.44, "r²SCAN+rVV10": 25.3, "PBEsol": 24.32, "RPBE": 25.46}, {"member": "point 1 of an evenly scattered sequence", "note": "Its own record lists a doubt.", "r²SCAN": 10.74, "r²SCAN+rVV10": 10.55, "PBEsol": 9.88, "RPBE": 11.18}, {"member": "point 2 of an evenly scattered sequence", "note": "Its own record lists a doubt.", "r²SCAN": 23.98, "r²SCAN+rVV10": 23.78, "PBEsol": 22.72, "RPBE": 24.61}], "agreement": {"margin": 0.2, "all methods": {"on_each_member's_sign": {"agree": 5, "disagree": 0}, "on_each_pair's_order": {"agree": 9, "disagree": 0, "too_close_to_tell": 1}}, "r²SCAN+rVV10 against r²SCAN": {"on_each_member's_sign": {"agree": 5, "disagree": 0}, "on_each_pair's_order": {"agree": 10, "disagree": 0}, "mean_difference": -0.158, "mean_absolute_difference_as_percent_of_the_mean_size": 0.7, "mean_absolute_difference_in_changes_between_members_as_percent_of_their_mean_size": 0.6}, "PBEsol against r²SCAN": {"on_each_member's_sign": {"agree": 5, "disagree": 0}, "on_each_pair's_order": {"agree": 10, "disagree": 0}, "mean_difference": -1.12, "mean_absolute_difference_as_percent_of_the_mean_size": 5.0, "mean_absolute_difference_in_changes_between_members_as_percent_of_their_mean_size": 2.5}, "RPBE against r²SCAN": {"on_each_member's_sign": {"agree": 5, "disagree": 0}, "on_each_pair's_order": {"agree": 9, "disagree": 0, "too_close_to_tell": 1}, "mean_difference": 0.292, "mean_absolute_difference_as_percent_of_the_mean_size": 1.4, "mean_absolute_difference_in_changes_between_members_as_percent_of_their_mean_size": 5.0}}}, {"quantity": "the lasting energy of the relaxed slab and of all that left it, in eV", "methods_and_checks": ["Single points in VASP on structures from one r²SCAN trajectory for each member, counted from the slab at rest and the projectile far away. All the methods share those structures, and what an impact leaves is partly chance, so their agreement doesn't make a jump between members a trend. No such energy has been checked against a measurement. The periodic cells are small, which can change what leaves and the damage. Such cells were tested against much larger ones with Ar, on a learned potential. Where either cell lost an atom off its top, both lost as many in about 70%. The counts of broken bonds differed by 28% of their mean. Bonds are judged by distance."], "members": [{"member": "a point 0.1 Å from the highest Si atom", "note": "One k-point couples the damage to its periodic images, so each method's value includes +0.26 eV, by which a shifted 2×2 mesh changes r²SCAN's on the same structures. Its own record lists a doubt.", "r²SCAN": 9.48, "r²SCAN+rVV10": 9.8, "PBEsol": 8.75, "RPBE": 8.2}, {"member": "a point 0.1 Å from the highest atom, which is Cl", "note": "One k-point couples the damage to its periodic images, so each method's value includes +0.51 eV, by which a shifted 2×2 mesh changes r²SCAN's on the same structures. Its own record lists a doubt.", "r²SCAN": 7.22, "r²SCAN+rVV10": 7.52, "PBEsol": 6.25, "RPBE": 5.8}, {"member": "a point 0.1 Å from the middle of the widest gap between the top atoms", "note": "One k-point couples the damage to its periodic images, so each method's value includes +0.73 eV, by which a shifted 2×2 mesh changes r²SCAN's on the same structures. Its own record lists a doubt.", "r²SCAN": 11.27, "r²SCAN+rVV10": 11.08, "PBEsol": 9.36, "RPBE": 10.64}, {"member": "point 1 of an evenly scattered sequence", "note": "One k-point couples the damage to its periodic images, so each method's value includes +0.57 eV, by which a shifted 2×2 mesh changes r²SCAN's on the same structures. Its own record lists a doubt.", "r²SCAN": 7.8, "r²SCAN+rVV10": 7.71, "PBEsol": 6.84, "RPBE": 7.55}, {"member": "point 2 of an evenly scattered sequence", "note": "The impact reaches the slab's back, so the slab wasn't relaxed. Its own record lists a doubt."}], "agreement": {"margin": 0.3, "all methods": {"on_each_member's_sign": {"agree": 4, "disagree": 0}, "on_each_pair's_order": {"agree": 5, "disagree": 0, "too_close_to_tell": 1}}, "r²SCAN+rVV10 against r²SCAN": {"on_each_member's_sign": {"agree": 4, "disagree": 0}, "on_each_pair's_order": {"agree": 5, "disagree": 0, "too_close_to_tell": 1}, "mean_difference": 0.085, "mean_absolute_difference_as_percent_of_the_mean_size": 2.5, "mean_absolute_difference_in_changes_between_members_as_percent_of_their_mean_size": 13.9}, "PBEsol against r²SCAN": {"on_each_member's_sign": {"agree": 4, "disagree": 0}, "on_each_pair's_order": {"agree": 6, "disagree": 0}, "mean_difference": -1.14, "mean_absolute_difference_as_percent_of_the_mean_size": 12.8, "mean_absolute_difference_in_changes_between_members_as_percent_of_their_mean_size": 25.7}, "RPBE against r²SCAN": {"on_each_member's_sign": {"agree": 4, "disagree": 0}, "on_each_pair's_order": {"agree": 6, "disagree": 0}, "mean_difference": -0.895, "mean_absolute_difference_as_percent_of_the_mean_size": 10.0, "mean_absolute_difference_in_changes_between_members_as_percent_of_their_mean_size": 30.1}}}]}